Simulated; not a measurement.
{"material": "Pbam PbZrO₃(011) on Fm-3m CsH(111)", "family": "junctions of semiconductors and insulators", "design": {"substrate": "CsH", "film": "PbZrO3", "fit": 1}, "method": "One abrupt interface between two stoichiometric slabs in vacuum, at 0 K, with the film strained to the substrate. Indices are on the axes of each space group's standard setting. Each crystal was relaxed beforehand in r²SCAN+rVV10 in VASP. The learned potential PET-MAD ranked its faces and endings, and with D3 chose the arrangement, and but for magnetic metals and some other magnets set the film's thinning and inner displacements and each slab's far face, which DFT holds as they are. r²SCAN+rVV10 in our DFT code (PAW, 480 eV, dipole correction) relaxed up to 6 Å on each side of the interface, and the same atoms of each slab alone, for up to three pairs of endings. The values are those of the pair with the highest work of separation less the cost of its two cuts, which is the potential's less what the bare slabs gain in DFT. Band edges are those of the unstrained bulk crystals in HSE06, plus any spin–orbit shift from r²SCAN in VASP, lined up by the atoms' potentials in each slab's middle, and followed to the interface along any field there.", "check_against_measurements": {"summary": "The valence offsets were compared with published measurements on 103 pairs, whatever face was measured, and the conduction offsets on 40, many of them derived from measured gaps. They were 0.91 and 0.93 eV off (root mean square). Half of the valence offsets were within 0.38 eV, but 19 missed by over 1 eV, and the worst by 3.9 eV. Sorted afterwards, those with a face that is said to be made neutral by a partly filled plane, or with a warning of a field, did no better than predicting no change, and those with a gap of over 6 eV were about 1.2 eV off. The work and the dipole are unchecked. About a fifth of the library was added after this comparison: most of its magnets, ordered alloys and semimetals, every crystal of over 24 atoms, and those with Pr, Nd or a noble gas.", "properties": {"valence offset": {"bar": "missed, with a mean error in a change of 0.92 eV, against a bar of 0.35 and 1.76 for predicting no change", "least_change_taken_as_resolved": "0.95 eV"}, "conduction offset": {"bar": "missed, with a mean error in a change of 0.70 eV, against a bar of 0.35 and 1.42 for predicting no change", "least_change_taken_as_resolved": "0.95 eV"}}}, "known_limit": "Our DFT code often warns that a k-mesh, which is shifted off Γ, lacks the crystal's symmetry. For 107 bulk crystals with that warning, the HSE06 gaps were within 0.1 eV of VASP's. Its effect on the slabs is untested.", "warnings": ["Only those faces of PbZrO₃ that have small cells were tried, so it may have one of lower energy.", "Nothing tests how far the two crystals would react in time, or whether this interface could be grown. Other faces, endings or oxygen contents can give very different values."], "caution": "Some of these results are doubtful; see the notes after them.", "substrate": {"formula": "CsH", "space_group": "Fm-3m", "lattice_lengths_A": [6.315, 6.315, 6.315], "face": "(111)", "cells_in_the_ending": 2, "outer_planes_before_relaxing": "Cs, H₂ at 1.8 Å", "on_the_relaxed_bare_face": "each element's outermost atom lies at a depth of 0.0 Å for Cs and 1.3 Å for H", "hse06_gap_eV": 3.22, "r2scan_rvv10_gap_without_spin_orbit_coupling_eV": 2.56, "spin_orbit_coupling_included": true, "bare_ionisation_energy_eV": 2.35, "bare_electron_affinity_eV": -0.87}, "film": {"formula": "PbZrO3", "space_group": "Pbam", "lattice_lengths_A": [5.88, 11.804, 8.193], "face": "(011)", "cells_in_the_ending": 1, "outer_planes_before_relaxing": "O, O at 0.4 Å, Pb₂Zr₂O at 1.1 Å, O at 1.4 Å (the cut goes through a plane of O₂, and leaves it partly filled, with O)", "on_the_relaxed_bare_face": "each element's outermost atom lies at a depth of 0.0 Å for O, 0.8 Å for Pb and 1.5 Å for Zr", "note": "The lattice lengths are the unstrained crystal's, and the bare levels the strained film's.", "hse06_gap_eV": 3.53, "r2scan_rvv10_gap_without_spin_orbit_coupling_eV": 3.12, "spin_orbit_coupling_included": true, "bare_ionisation_energy_eV": 6.76, "bare_electron_affinity_eV": 3.22}, "fit": "2 cells of PbZrO₃(011) on 10 of CsH(111), with [100] along [1-32], in 172.7 Å² and 340 atoms; the film is strained by +4.1% and −1.9% in the plane and −0.7% along its normal", "values": {"valence_offset_eV": -1.43, "conduction_offset_eV": -1.12, "work_of_separation_J_per_m2": 0.78, "shortest_distance_across_A": 1.96, "interface_dipole_eV": 2.98, "alignment": "staggered (type II), with the lower conduction edge in PbZrO₃ and the higher valence edge in CsH"}, "standard_errors": {}, "definitions": {"valence_offset_eV": "The film's valence edge less the substrate's.", "conduction_offset_eV": "The film's conduction edge less the substrate's.", "work_of_separation_J_per_m2": "The energy to part the interface into two relaxed slabs, with the film still strained.", "shortest_distance_across_A": "The shortest distance between an atom of the substrate and one of the film.", "interface_dipole_eV": "How far joining raises the film's levels against the substrate's, from where a common vacuum level puts them."}, "search": ["the learned potential PET-MAD, with D3's dispersion, relaxed 32 placings, and has a work of separation of 0.76 J/m² for this one", "CsH(111) is made neutral by a partly filled outer plane, and ends, before relaxing and in 2 cells of its face, in Cs, H₂ at 1.8 Å", "PbZrO₃ ends, before relaxing and in one cell of its face, in O, O at 0.4 Å, Pb₂Zr₂O at 1.1 Å, O at 1.4 Å (the cut goes through a plane of O₂, and leaves it partly filled, with O)"], "other_endings": [], "bonding": "shortest distance across 1.96 Å (Pb–H, the film's atom first); contacts within 1.17 times their covalent radii and 0.7 Å of both atoms' shortest: Pb–H 1.7 per nm² at 1.96–2.06 Å, O–Cs 9.8 per nm² at 2.86–3.53 Å", "structure": {"cell_A": [[-2.233, -11.601, 0.0], [13.395, -7.734, 0.0], [0.0, 0.0, 53.76]], "symbols": "Cs H H Cs Cs H H Cs Cs H H Cs Cs H H Cs Cs H H Cs Cs H H Cs Cs H H Cs Cs H H Cs Cs H H Cs Cs H H Cs Cs H H Cs Cs H H Cs Cs H H Cs Cs H H Cs Cs H H Cs Cs H H Cs Cs H H Cs Cs H H Cs Cs H H Cs Cs H H Cs Cs H H Cs Cs H H Cs Cs H H Cs Cs H H Cs Cs H H Cs O O O Pb Zr Zr Pb O O O O O O Pb Zr Zr Pb O O O O O O Pb Zr Zr Pb O O O O O O Pb Zr Zr Pb O O O O O O Pb Zr Zr Pb O O O O O O Pb Zr Zr Pb O O O O O O Pb Zr Zr Pb O O O O O O Pb Zr Zr Pb O O O O O O Pb Zr Zr Pb O O O O O O Pb Zr Zr Pb O O O O O O Pb Zr Zr Pb O O O O O O Pb Zr Zr Pb O O O O O O Pb Zr Zr Pb O O O O O O Pb Zr Zr Pb O O O O O O Pb Zr Zr Pb O O O O O O Pb Zr Zr Pb O O O O O O Pb Zr Zr Pb O O O O O O Pb Zr Zr Pb O O O O O O Pb Zr Zr Pb O O O O O O Pb Zr Zr Pb O O O O O O Pb Zr Zr Pb O O O O O O Pb Zr Zr Pb O O O O O O Pb Zr Zr Pb O O O O O O Pb Zr Zr Pb O O O", "substrate_atoms": 100, "positions_from_the_learned_potential_A": [[4.16, -2.79, 7.09], [6.85, -11.5, 8.91], [6.4, -4.08, 8.44], [4.53, -12.87, 10.21], [4.43, -5.18, 10.69], [2.29, -14.15, 12.34], [6.62, -14.24, 12.25], [6.7, -11.6, 14.1], [4.47, -15.47, 14.1], [4.47, -12.89, 15.93], [4.47, -5.16, 15.93], [2.23, -14.18, 17.75], [6.7, -14.18, 17.75], [6.66, -11.63, 19.51], [6.64, -3.86, 19.5], [4.27, -12.92, 21.07], [4.53, -5.41, 21.49], [4.4, -2.65, 22.78], [6.64, -13.5, 22.75], [4.46, -14.08, 24.82], [-0.3, -10.53, 7.09], [4.62, -7.63, 8.91], [1.94, -11.81, 8.44], [2.29, -9.0, 10.21], [2.2, -1.31, 10.69], [0.06, -10.28, 12.34], [4.38, -10.37, 12.25], [4.47, -7.73, 14.1], [2.23, -11.6, 14.1], [2.23, -9.02, 15.93], [0.0, -12.89, 15.93], [-0.0, -10.31, 17.75], [4.47, -10.31, 17.75], [4.4, -7.8, 19.49], [2.19, -11.59, 19.35], [2.29, -9.21, 21.56], [2.26, -1.39, 20.93], [0.02, -10.68, 22.49], [3.69, -11.2, 24.39], [0.21, -12.56, 24.78], [10.86, -14.39, 7.09], [2.38, -3.77, 8.91], [-0.3, -7.95, 8.44], [0.06, -5.13, 10.21], [11.13, -16.78, 10.69], [11.22, -14.15, 12.34], [2.15, -6.5, 12.25], [2.23, -3.87, 14.1], [0.0, -7.73, 14.1], [-0.0, -5.16, 15.93], [11.16, -16.76, 15.93], [11.16, -14.18, 17.75], [2.23, -6.44, 17.75], [2.34, -4.01, 19.45], [-0.02, -7.72, 19.55], [0.06, -5.16, 21.25], [11.2, -16.68, 21.82], [11.31, -13.88, 23.05], [2.18, -6.57, 22.7], [0.41, -6.5, 24.97], [8.63, -10.53, 7.09], [-2.08, -11.5, 8.91], [10.87, -11.81, 8.44], [11.22, -9.0, 10.21], [8.89, -12.91, 10.69], [8.99, -10.28, 12.34], [-0.08, -2.64, 12.25], [0.0, 0.0, 14.1], [11.16, -11.6, 14.1], [11.16, -9.02, 15.93], [8.93, -12.89, 15.93], [8.93, -10.31, 17.75], [-0.0, -2.58, 17.75], [13.32, -7.8, 19.46], [11.28, -11.44, 19.45], [11.11, -8.73, 21.48], [9.14, -12.72, 21.14], [9.35, -10.48, 23.39], [12.48, -9.15, 24.22], [8.96, -13.31, 24.87], [6.4, -6.66, 7.09], [9.08, -15.37, 8.91], [8.63, -7.95, 8.44], [6.76, -16.73, 10.21], [6.66, -9.04, 10.69], [6.76, -6.41, 12.34], [11.08, -6.5, 12.25], [8.93, -15.47, 14.1], [8.93, -7.73, 14.1], [8.93, -5.16, 15.93], [6.7, -9.02, 15.93], [6.7, -6.44, 17.75], [11.16, -6.44, 17.75], [8.92, -15.43, 19.52], [8.95, -7.53, 19.6], [6.73, -16.38, 21.46], [6.44, -10.19, 22.94], [6.01, -7.51, 24.48], [8.68, -17.68, 23.06], [9.28, -7.69, 24.88], [-1.64, -11.93, 46.67], [5.64, -14.07, 46.33], [8.59, -10.68, 45.27], [0.47, -12.17, 45.92], [4.37, -13.34, 45.04], [12.9, -8.42, 45.13], [7.73, -14.36, 45.86], [1.02, -10.19, 45.05], [3.58, -11.56, 45.06], [2.85, -14.5, 44.56], [9.75, -18.49, 44.34], [11.62, -9.9, 44.66], [1.13, -1.03, 44.0], [6.68, -10.74, 43.85], [2.72, -10.12, 43.88], [8.89, -16.76, 43.82], [-0.62, -9.44, 43.54], [5.76, -13.0, 43.6], [8.1, -14.82, 43.22], [8.29, -11.88, 42.76], [1.47, -11.63, 42.65], [1.57, -8.76, 42.62], [4.07, -10.56, 42.21], [11.57, -8.56, 41.97], [-0.22, -12.61, 42.05], [7.0, -13.61, 42.04], [3.36, -12.77, 41.91], [9.84, -16.66, 41.86], [0.26, -2.21, 41.42], [-1.27, -10.94, 41.45], [5.62, -14.94, 41.23], [6.25, -12.05, 40.82], [8.53, -13.68, 40.59], [1.63, -9.61, 40.39], [11.26, -17.18, 40.38], [5.18, -10.28, 40.43], [8.73, -11.2, 40.42], [0.6, -12.99, 40.19], [3.59, -11.84, 39.81], [3.86, -8.9, 39.72], [11.77, -9.56, 39.38], [9.8, -18.21, 39.3], [-0.6, -9.34, 38.92], [5.81, -13.07, 38.69], [10.45, -8.18, 38.68], [2.14, -12.88, 38.73], [0.62, -1.12, 38.72], [5.98, -10.57, 38.51], [8.19, -12.27, 38.2], [7.81, -15.19, 38.01], [1.32, -11.33, 37.71], [3.06, -2.64, 37.58], [3.56, -13.34, 37.27], [10.03, -17.24, 37.09], [7.52, -10.6, 37.09], [0.22, -9.76, 37.03], [3.88, -9.9, 37.02], [11.47, -7.9, 36.84], [0.36, -2.11, 36.52], [-1.45, -10.78, 36.31], [6.16, -12.17, 36.11], [6.58, -9.24, 35.9], [8.87, -11.19, 35.58], [0.87, -13.05, 35.41], [4.5, -13.19, 35.4], [12.82, -8.49, 35.34], [8.11, -13.45, 35.34], [1.15, -9.62, 35.15], [5.0, -2.91, 34.84], [3.39, -11.63, 34.72], [11.42, -9.69, 34.42], [9.93, -18.41, 34.23], [0.97, -0.78, 33.91], [6.35, -10.24, 33.71], [2.58, -10.07, 33.69], [8.78, -16.71, 33.74], [-1.07, -9.89, 33.73], [5.32, -13.61, 33.51], [8.3, -12.46, 33.13], [8.58, -9.52, 33.04], [3.09, -2.46, 32.7], [1.12, -11.11, 32.61], [4.12, -9.97, 32.24], [11.64, -7.89, 32.01], [1.78, -1.07, 32.0], [6.86, -13.51, 32.05], [3.11, -13.35, 32.03], [9.53, -17.01, 31.83], [-1.56, -10.91, 31.56], [0.22, -2.21, 31.18], [5.95, -12.03, 31.0], [5.54, -14.91, 31.03], [8.19, -14.03, 30.47], [1.39, -10.2, 30.54], [11.08, -17.06, 30.41], [4.96, -10.34, 30.38], [8.82, -10.5, 30.49], [0.65, -12.38, 30.19], [3.16, -14.18, 29.75], [3.25, -11.31, 29.76], [12.03, -7.22, 29.65], [9.91, -15.9, 29.26], [-1.22, -9.88, 28.7], [5.34, -13.54, 28.92], [10.37, -8.21, 28.54], [2.07, -12.8, 28.54], [0.24, -0.66, 28.64], [6.06, -10.29, 28.58], [7.71, -14.99, 27.5], [8.49, -12.27, 27.81], [3.02, -2.53, 27.73], [1.18, -11.33, 27.33], [3.68, -12.7, 27.29], [10.48, -16.6, 26.82], [7.5, -10.67, 27.29], [0.35, -9.58, 27.44], [4.12, -10.63, 26.34], [11.83, -8.5, 27.13], [-0.78, -9.04, 25.98], [6.39, -10.97, 25.72], [-0.52, -6.13, 46.67], [6.75, -8.27, 46.33], [7.47, -16.48, 45.27], [1.59, -6.37, 45.92], [5.49, -7.54, 45.04], [11.78, -14.22, 45.13], [8.85, -8.56, 45.86], [2.14, -4.39, 45.05], [4.69, -5.76, 45.06], [3.97, -8.69, 44.56], [10.87, -12.69, 44.34], [10.5, -15.7, 44.66], [0.01, -6.83, 44.0], [7.79, -4.93, 43.85], [3.83, -4.32, 43.88], [10.01, -10.96, 43.82], [0.5, -3.64, 43.54], [6.87, -7.2, 43.6], [9.22, -9.02, 43.22], [9.41, -6.07, 42.76], [2.58, -5.83, 42.65], [2.69, -2.96, 42.62], [5.18, -4.76, 42.21], [10.45, -14.36, 41.97], [0.9, -6.81, 42.05], [8.12, -7.81, 42.04], [4.48, -6.97, 41.91], [10.96, -10.86, 41.86], [-0.85, -8.01, 41.42], [-0.15, -5.14, 41.45], [6.74, -9.14, 41.23], [7.37, -6.25, 40.82], [9.65, -7.88, 40.59], [2.74, -3.81, 40.39], [12.37, -11.38, 40.38], [6.3, -4.48, 40.43], [7.61, -17.0, 40.42], [1.72, -7.19, 40.19], [4.7, -6.03, 39.81], [4.98, -3.1, 39.72], [10.65, -15.37, 39.38], [10.92, -12.41, 39.3], [0.52, -3.54, 38.92], [6.92, -7.27, 38.69], [9.34, -13.98, 38.68], [3.26, -7.08, 38.73], [-0.5, -6.92, 38.72], [7.09, -4.77, 38.51], [9.3, -6.47, 38.2], [8.92, -9.39, 38.01], [2.43, -5.53, 37.71], [1.94, -8.44, 37.58], [4.67, -7.54, 37.27], [11.15, -11.44, 37.09], [6.41, -16.4, 37.09], [1.34, -3.96, 37.03], [4.99, -4.1, 37.02], [10.36, -13.7, 36.84], [-0.75, -7.91, 36.52], [-0.33, -4.98, 36.31], [7.28, -6.36, 36.11], [5.46, -15.04, 35.9], [7.75, -16.99, 35.58], [1.98, -7.25, 35.41], [5.62, -7.39, 35.4], [11.71, -14.29, 35.34], [9.22, -7.65, 35.34], [2.27, -3.82, 35.15], [3.88, -8.71, 34.84], [4.51, -5.83, 34.72], [10.3, -15.49, 34.42], [11.04, -12.61, 34.23], [-0.14, -6.58, 33.91], [7.46, -4.44, 33.71], [3.69, -4.27, 33.69], [9.9, -10.91, 33.74], [0.05, -4.09, 33.73], [6.44, -7.81, 33.51], [9.42, -6.66, 33.13], [7.46, -15.32, 33.04], [1.97, -8.26, 32.7], [2.24, -5.31, 32.61], [5.23, -4.17, 32.24], [10.52, -13.69, 32.01], [0.66, -6.87, 32.0], [7.98, -7.71, 32.05], [4.22, -7.55, 32.03], [10.66, -11.24, 31.84], [-0.45, -5.12, 31.56], [-0.91, -8.0, 31.15], [7.1, -6.18, 31.02], [6.63, -9.09, 31.04], [9.29, -8.19, 30.47], [2.51, -4.42, 30.53], [12.22, -11.26, 30.37], [6.07, -4.55, 30.35], [7.59, -16.34, 30.52], [1.76, -6.58, 30.2], [4.24, -8.41, 29.77], [4.39, -5.55, 29.72], [10.91, -13.01, 29.64], [11.04, -9.99, 29.42], [0.03, -4.07, 28.76], [6.46, -7.77, 28.93], [9.23, -13.98, 28.59], [3.19, -7.02, 28.52], [-0.8, -6.37, 28.68], [7.17, -4.44, 28.56], [8.77, -9.15, 27.56], [9.61, -6.43, 27.89], [1.81, -8.31, 27.77], [2.29, -5.56, 27.36], [4.79, -7.19, 27.27], [11.87, -10.3, 25.65], [6.38, -16.47, 27.3], [1.54, -3.78, 27.41], [5.38, -5.97, 25.51], [10.7, -14.4, 27.16], [0.61, -3.31, 25.79], [7.62, -5.29, 25.67]], "relaxed_positions_A": [[4.16, -2.79, 7.09], [6.85, -11.5, 8.91], [6.4, -4.08, 8.44], [4.53, -12.87, 10.21], [4.43, -5.18, 10.69], [2.29, -14.15, 12.34], [6.62, -14.24, 12.25], [6.7, -11.6, 14.1], [4.47, -15.47, 14.1], [4.47, -12.89, 15.93], [4.47, -5.16, 15.93], [2.23, -14.18, 17.75], [6.7, -14.18, 17.75], [6.7, -11.61, 19.58], [6.78, -3.89, 19.61], [4.26, -12.91, 21.09], [4.5, -5.32, 21.4], [4.43, -2.62, 22.8], [6.67, -13.59, 22.72], [4.49, -14.08, 24.81], [-0.3, -10.53, 7.09], [4.62, -7.63, 8.91], [1.94, -11.81, 8.44], [2.29, -9.0, 10.21], [2.2, -1.31, 10.69], [0.06, -10.28, 12.34], [4.38, -10.37, 12.25], [4.47, -7.73, 14.1], [2.23, -11.6, 14.1], [2.23, -9.02, 15.93], [0.0, -12.89, 15.93], [0.0, -10.31, 17.75], [4.47, -10.31, 17.75], [4.41, -7.75, 19.5], [2.21, -11.6, 19.38], [2.32, -9.15, 21.5], [2.31, -1.33, 20.97], [0.08, -10.62, 22.59], [3.58, -11.23, 24.39], [0.29, -12.63, 24.77], [10.86, -14.39, 7.09], [2.38, -3.77, 8.91], [-0.3, -7.95, 8.44], [0.06, -5.13, 10.21], [11.13, -16.78, 10.69], [11.22, -14.15, 12.34], [2.15, -6.5, 12.25], [2.23, -3.87, 14.1], [0.0, -7.73, 14.1], [0.0, -5.16, 15.93], [11.16, -16.76, 15.93], [11.16, -14.18, 17.75], [2.23, -6.44, 17.75], [2.34, -3.94, 19.43], [-0.02, -7.73, 19.64], [0.2, -5.17, 21.21], [11.29, -16.63, 21.95], [11.39, -13.67, 22.96], [2.31, -6.55, 22.84], [0.34, -6.53, 24.94], [8.63, -10.53, 7.09], [-2.08, -11.5, 8.91], [10.87, -11.81, 8.44], [11.22, -9.0, 10.21], [8.89, -12.91, 10.69], [8.99, -10.28, 12.34], [-0.08, -2.64, 12.25], [0.0, 0.0, 14.1], [11.16, -11.6, 14.1], [11.16, -9.02, 15.93], [8.93, -12.89, 15.93], [8.93, -10.31, 17.75], [0.0, -2.58, 17.75], [13.28, -7.79, 19.6], [11.27, -11.52, 19.46], [11.14, -9.18, 21.34], [9.12, -12.8, 21.13], [9.36, -10.37, 23.6], [12.29, -9.09, 24.18], [8.96, -13.3, 24.83], [6.4, -6.66, 7.09], [9.08, -15.37, 8.91], [8.63, -7.95, 8.44], [6.76, -16.73, 10.21], [6.66, -9.04, 10.69], [6.76, -6.41, 12.34], [11.08, -6.5, 12.25], [8.93, -15.47, 14.1], [8.93, -7.73, 14.1], [8.93, -5.16, 15.93], [6.7, -9.02, 15.93], [6.7, -6.44, 17.75], [11.16, -6.44, 17.75], [8.92, -15.48, 19.67], [9.07, -7.54, 19.89], [6.74, -16.43, 21.53], [6.44, -10.26, 22.92], [6.04, -7.59, 24.49], [9.51, -16.3, 24.59], [9.38, -7.61, 24.85], [-1.68, -11.95, 46.59], [5.59, -14.09, 46.25], [8.55, -10.69, 45.19], [0.43, -12.18, 45.84], [4.33, -13.36, 44.96], [12.86, -8.43, 45.05], [7.69, -14.37, 45.78], [0.98, -10.2, 44.97], [3.54, -11.58, 44.98], [2.81, -14.51, 44.48], [9.71, -18.51, 44.26], [11.58, -9.92, 44.58], [1.09, -1.05, 43.92], [6.64, -10.75, 43.77], [2.68, -10.14, 43.8], [8.85, -16.77, 43.74], [-0.66, -9.45, 43.46], [5.71, -13.02, 43.52], [8.06, -14.83, 43.14], [8.25, -11.89, 42.68], [1.43, -11.65, 42.57], [1.53, -8.78, 42.54], [4.02, -10.57, 42.13], [11.53, -8.58, 41.89], [-0.26, -12.63, 41.97], [6.96, -13.63, 41.96], [3.32, -12.79, 41.83], [9.8, -16.67, 41.78], [0.22, -2.23, 41.34], [-1.31, -10.96, 41.37], [5.58, -14.96, 41.15], [6.21, -12.07, 40.74], [8.49, -13.7, 40.51], [1.59, -9.62, 40.31], [11.21, -17.2, 40.3], [5.14, -10.3, 40.35], [8.68, -11.21, 40.34], [0.56, -13.0, 40.11], [3.54, -11.85, 39.73], [3.82, -8.91, 39.64], [11.72, -9.58, 39.3], [9.76, -18.23, 39.22], [-0.64, -9.36, 38.84], [5.76, -13.08, 38.61], [10.41, -8.19, 38.6], [2.1, -12.89, 38.65], [0.58, -1.14, 38.64], [5.94, -10.59, 38.43], [8.14, -12.29, 38.12], [7.76, -15.2, 37.93], [1.28, -11.35, 37.63], [3.02, -2.65, 37.5], [3.52, -13.35, 37.19], [9.99, -17.25, 37.01], [7.48, -10.62, 37.01], [0.18, -9.77, 36.95], [3.83, -9.91, 36.94], [11.43, -7.91, 36.76], [0.32, -2.13, 36.44], [-1.49, -10.8, 36.23], [6.12, -12.18, 36.03], [6.53, -9.26, 35.82], [8.83, -11.2, 35.5], [0.82, -13.06, 35.33], [4.46, -13.21, 35.32], [12.78, -8.5, 35.26], [8.06, -13.46, 35.26], [1.11, -9.64, 35.07], [4.95, -2.92, 34.76], [3.35, -11.64, 34.64], [11.38, -9.7, 34.34], [9.88, -18.43, 34.15], [0.93, -0.79, 33.83], [6.3, -10.25, 33.63], [2.54, -10.09, 33.61], [8.74, -16.73, 33.66], [-1.11, -9.91, 33.65], [5.28, -13.63, 33.43], [8.26, -12.48, 33.05], [8.54, -9.54, 32.96], [3.05, -2.48, 32.62], [1.08, -11.12, 32.53], [4.08, -9.99, 32.15], [11.6, -7.91, 31.93], [1.73, -1.09, 31.92], [6.82, -13.52, 31.97], [3.06, -13.37, 31.95], [9.48, -17.07, 31.77], [-1.62, -10.93, 31.52], [0.17, -2.22, 31.09], [5.88, -12.05, 30.92], [5.47, -14.92, 30.95], [8.12, -14.0, 30.39], [1.32, -10.2, 30.44], [11.05, -17.08, 30.32], [4.91, -10.36, 30.29], [8.76, -10.53, 30.4], [0.59, -12.39, 30.12], [3.08, -14.21, 29.69], [3.21, -11.34, 29.69], [12.0, -7.22, 29.56], [9.85, -15.82, 29.37], [-1.12, -9.91, 28.74], [5.32, -13.57, 28.88], [10.33, -8.21, 28.47], [2.03, -12.82, 28.47], [0.21, -0.63, 28.54], [6.06, -10.29, 28.52], [7.63, -14.99, 27.48], [8.46, -12.25, 27.76], [2.96, -2.53, 27.66], [1.16, -11.33, 27.27], [3.63, -12.74, 27.22], [10.33, -16.69, 26.46], [7.47, -10.68, 27.19], [0.29, -9.59, 27.33], [4.04, -10.65, 26.32], [11.76, -8.53, 27.04], [-0.85, -9.13, 25.84], [6.3, -11.03, 25.68], [-0.56, -6.15, 46.59], [6.71, -8.28, 46.25], [7.43, -16.49, 45.19], [1.54, -6.38, 45.84], [5.44, -7.56, 44.96], [11.74, -14.23, 45.05], [8.8, -8.57, 45.78], [2.1, -4.4, 44.97], [4.65, -5.78, 44.98], [3.92, -8.71, 44.48], [10.82, -12.71, 44.26], [10.46, -15.72, 44.58], [-0.03, -6.85, 43.92], [7.75, -4.95, 43.77], [3.79, -4.33, 43.8], [9.97, -10.97, 43.74], [0.46, -3.65, 43.46], [6.83, -7.22, 43.52], [9.18, -9.03, 43.14], [9.37, -6.09, 42.68], [2.54, -5.85, 42.57], [2.65, -2.98, 42.54], [5.14, -4.77, 42.13], [10.41, -14.38, 41.89], [0.86, -6.83, 41.97], [8.07, -7.83, 41.96], [4.44, -6.98, 41.83], [10.91, -10.87, 41.78], [-0.89, -8.03, 41.34], [-0.19, -5.16, 41.37], [6.69, -9.16, 41.15], [7.33, -6.27, 40.74], [9.61, -7.9, 40.51], [2.7, -3.82, 40.31], [12.33, -11.39, 40.3], [6.26, -4.5, 40.35], [7.57, -17.01, 40.34], [1.68, -7.2, 40.11], [4.66, -6.05, 39.73], [4.94, -3.11, 39.64], [10.61, -15.38, 39.3], [10.88, -12.43, 39.22], [0.47, -3.56, 38.84], [6.88, -7.28, 38.61], [9.3, -13.99, 38.6], [3.22, -7.09, 38.65], [-0.54, -6.94, 38.64], [7.05, -4.79, 38.43], [9.26, -6.49, 38.12], [8.88, -9.4, 37.93], [2.39, -5.55, 37.63], [1.9, -8.45, 37.5], [4.63, -7.55, 37.19], [11.1, -11.45, 37.01], [6.37, -16.42, 37.01], [1.3, -3.97, 36.95], [4.95, -4.11, 36.94], [10.31, -13.71, 36.76], [-0.79, -7.93, 36.44], [-0.37, -5.0, 36.23], [7.23, -6.38, 36.03], [5.42, -15.06, 35.82], [7.71, -17.0, 35.5], [1.94, -7.26, 35.33], [5.58, -7.41, 35.32], [11.67, -14.3, 35.26], [9.18, -7.66, 35.26], [2.23, -3.84, 35.07], [3.84, -8.72, 34.76], [4.47, -5.84, 34.64], [10.26, -15.5, 34.34], [11.0, -12.63, 34.15], [-0.19, -6.59, 33.83], [7.42, -4.45, 33.63], [3.65, -4.29, 33.61], [9.86, -10.93, 33.66], [0.01, -4.11, 33.65], [6.39, -7.83, 33.43], [9.38, -6.68, 33.05], [7.42, -15.34, 32.96], [1.93, -8.28, 32.62], [2.2, -5.32, 32.53], [5.19, -4.18, 32.15], [10.48, -13.71, 31.93], [0.62, -6.89, 31.92], [7.94, -7.72, 31.97], [4.18, -7.57, 31.95], [10.61, -11.26, 31.76], [-0.5, -5.13, 31.49], [-0.95, -8.01, 31.11], [7.01, -6.22, 30.94], [6.57, -9.12, 30.98], [9.23, -8.2, 30.38], [2.44, -4.44, 30.43], [12.18, -11.27, 30.28], [6.02, -4.57, 30.27], [7.64, -16.34, 30.4], [1.7, -6.61, 30.11], [4.18, -8.43, 29.69], [4.32, -5.57, 29.67], [10.87, -13.01, 29.55], [10.98, -10.0, 29.34], [-0.02, -4.09, 28.67], [6.43, -7.8, 28.85], [9.21, -13.99, 28.5], [3.13, -7.05, 28.43], [-0.88, -6.43, 28.6], [7.09, -4.48, 28.46], [8.74, -9.14, 27.44], [9.56, -6.44, 27.81], [1.74, -8.31, 27.65], [2.26, -5.56, 27.29], [4.76, -7.19, 27.22], [11.78, -10.34, 25.6], [6.32, -16.48, 27.23], [1.49, -3.78, 27.33], [5.34, -6.01, 25.43], [10.62, -14.48, 27.08], [0.56, -3.29, 25.71], [7.62, -5.32, 25.57]], "largest_force_eV_per_A": 0.058}, "notes_on_the_results": {"warnings": ["CsH's bare levels, and so the dipole, are those of its partly filled plane, and may be far from a real surface's. So may the line-up, where the crystals hardly bond.", "PbZrO₃'s bare levels, and so the dipole, are those of its partly filled plane, and may be far from a real surface's. So may the line-up, where the crystals hardly bond.", "The joined cell has rearranged, moving an atom of Cs in CsH by 2.8 Å and an atom of Pb in PbZrO₃ by 2.1 Å, and another search could end elsewhere.", "The crystals have begun to react or mix, and the values include that. These atoms have lost at least half of their shortest bonds to their own crystal, and are bonded to the other: 1 H of CsH (from Cs to Pb) and 1 Pb of PbZrO₃ (from O to H)."]}, "run_times": ["structure search with the learned potential PET-MAD and D3 (340 atoms): 1,790 s on 16 vCPUs (AMD EPYC).", "r²SCAN+rVV10 potentials and edges of a bulk crystal in our DFT code, 2 runs (2 to 40 atoms): 3 to 16 s each on 16 vCPUs (AMD EPYC, Intel Xeon).", "HSE06 band edges of a bulk crystal in our DFT code (2 atoms): 4 s on 16 vCPUs (AMD EPYC).", "HSE06 band edges of a bulk crystal in our DFT code (40 atoms): 50 s on 60 vCPUs (AMD EPYC).", "r²SCAN+rVV10 relaxation of a slab in our DFT code (340 atoms): 2,687 s on 60 vCPUs (Intel Xeon).", "r²SCAN+rVV10 single point of a slab in our DFT code (340 atoms): 404 s on 60 vCPUs (Intel Xeon).", "r²SCAN+rVV10 relaxation of a slab in our DFT code, 2 runs (100 to 240 atoms): 74 to 507 s each on 16 vCPUs (AMD EPYC, Intel Xeon).", "r²SCAN+rVV10 single point of a slab in our DFT code, 2 runs (100 to 240 atoms): 85 to 340 s each on 16 vCPUs (Intel Xeon)."]}